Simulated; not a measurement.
{"formula": "Hf3Si", "space_group": "Pm-3m", "property": "Bader charges", "method": {"name": "r²SCAN, with Bader's analysis of the density", "program": "our DFT code", "known_error": "In our tests on over 100 crystals, our DFT code's and VASP's mean charges of an element differed by 0.01 e in the median, and by about 0.3 e at most, in perchlorates, where our DFT code's match a calculation with all the electrons."}, "notes": ["A Bader charge is not an oxidation state: in a salt it's usually smaller, and in an alloy it also counts how the atoms share the space.", "Our own script averages the atoms' charges, and gives any maximum of the density on a bond between two like atoms of a non-metal or metalloid to those atoms.", "Electrons between the atoms, as in an electride, count as an atom's unless the density has a maximum there.", "The values leave out spin–orbit coupling."], "caution": "The crystal's structure or ground state is in some doubt; see the notes after the results.", "structure": {"cell": {"a": 4.253}, "sites": [["Hf", "3c", 0, 0.5, 0.5], ["Si", "1a", 0, 0, 0]], "relaxed_in": "r²SCAN", "starting_structure": "a guess, made by putting other elements into a known structure and scaling its cell"}, "values": {"mean_charges_e": {"Hf": 0.59, "Si": -1.76}, "mean_basin_volumes_Å3": {"Hf": 17.6, "Si": 24.1}}, "ground_state": {"method": "r²SCAN", "program": "our DFT code", "energy_above_hull_meV_per_atom": 307, "magnetic_order": "none"}, "notes_on_the_results": {"notes": ["The remaining notes are on the crystal's structure and ground state.", "Another structure of this formula, one built by analogy with a form of Hf₃Ge, in space group P4_2/n, lies 268 meV per atom below the crystal."]}, "run_times": {"this_property": ["Our DFT code, r²SCAN single point with Bader charges (4 atoms, 2,916 k-points): 14 s on 4 vCPUs (AMD EPYC)."]}}